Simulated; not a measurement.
{"property": "local vibrational modes of a defect", "host": "4H-SiC", "formula": "SiC", "defect": "Mg on a site of Si paired with an interstitial H", "symbol": "Mg_Si–H_i", "charge": "-1", "space_group_of_the_host": "P6_3mc", "series": ["Local modes of an interstitial H paired with another defect, in 4H-SiC", "Local modes of Mg_Si–H_i in 4H-SiC, by charge", "Local modes of Mg_Si–H_i(-1) across hosts"], "method": "Every value is calculated by DFT, and not measured, in the plane-wave PAW program VASP 6.6.1, and is in the meta-GGA r²SCAN unless it's under another method's name. The cell has 96 sites, on the lattice of r²SCAN in our DFT code, with one mean-value k-point, a cutoff of 500 eV and the PAW files C_GW_new, H_GW, Mg and Si. Its charge has a uniform background, and its forces no correction for that. Each run began with a rough one in PBEsol, from neutral atoms, whose mismatch in charge can set off a BRMIX warning there. The form and spin that it starts from were the lowest at this charge in HSE06, in a search of many sites, shapes and spins in our DFT code, on an earlier build, in which this charge is stable for some Fermi levels. That leaves out states whose carrier spreads into the host's bands. Such a search misses a lower form in about 4% of cases. r²SCAN relaxed that start, and moved the light atom (H#1) by ±0.02 Å along three axes. The other force constants began as the perfect supercell's in r²SCAN, with guessed springs for new bonds. Those that a local mode needs were then calculated, by further moves along it, until at least 95% of it lay along calculated moves. That analysis is by our own code. To compare methods, the screened hybrid HSE06 and the GGAs PBEsol and RPBE were each set to relax the defect in that cell, and to move it there along the highest of those modes, up to three (only the highest of a degenerate set), allowing for a small change in their shape. All keep that one lattice. Each method's own would change its values. A stretch's anharmonic levels solve Schrödinger's equation on r²SCAN's curve along that mode alone. That leaves out its coupling to bends, rotation and the neighbours' own motion, which matters most for H between two atoms or in a strong hydrogen bond. There is no dispersion term, spin–orbit coupling, temperature or zero-point expansion of the lattice.", "lab_check": "For modes of H, r²SCAN passed a check against 43 measured lines, mostly stretches, in Si, Ge, III–V and II–VI compounds and oxides. Taking the anharmonic fundamental where one is given, it was 3.3% off on average and 12% at worst, and its changes between defects in one host were 15% off, with the right sign in all 61 that were over 3%. Ten of those stretches have only a harmonic value, which was 5% too high on average. With the same anharmonic shifts, HSE06 was about 4% off (mostly too high), PBEsol 6% (mostly too low) and RPBE 3%. Over both H and heavier atoms, 45 isotope shifts were 4.6% off. Most of the measured lines were read in abstracts, reviews and tables, and no mode in a gap of the host's bands was among them.", "known_error": "In 95 defects in oxides, nitrides and other crystals with wide gaps, a cell of about twice this size changed local modes by 0.5% on average and 2.6% at most, but for one that relaxed otherwise. A 2×2×2 k-mesh changed those of about 120 defects by 0.2% on average and 3% at most. Harder PAW files at 950 eV changed 115 defects' modes by 0.5% on average and 7% at most. Moving every atom changed three defects' by at most 0.2%. A mode near a band's edge can count as local in one cell and not in another, and one can be missed if it's weakly localised, above all in a gap, or if it lies mostly on a displaced neighbour. Under 1,000 cm⁻¹ HSE06's values, which come from its forces, are now and then rough. ", "definitions": "A local mode here lies outside the perfect crystal's phonon bands (over 1% above their top, or in a gap and 2.5% clear of them), and has at least 30% of its kinetic energy on the light atoms and their neighbours. The defect's other atoms may have modes of their own, which are given apart, and only where they were calculated and lie over 2% above the bands. The point group is that of the atoms within about 3 Å of the defect, to 0.05 Å. Modes that it makes degenerate are given as one, at their mean, since the cell's shape and its k-points can split them, and can lower the point group too. Wavenumbers are harmonic unless they're called anharmonic, and are for each element's commonest isotope. Whether a mode shows in infrared absorption or Raman scattering isn't calculated. A light atom's force constants and own wavenumbers are with every other atom held, along its three principal axes, and aren't lines of a spectrum. Its quartiles are those of the wavenumbers among which its kinetic energy along that axis is shared once all atoms move. Inside the host's bands these are rough, since they rest mostly on the perfect crystal's force constants, and are no sharp lines. A small v is a vacancy.", "structure_in_r²SCAN": {"shape": "One Mg lies 0.47 Å from a 4-fold site of Si, with 1 H at 1.73 Å and 4 C at 2.00 to 2.54 Å. One H lies between the sites, with 1 C at 1.09 Å. Those two atoms are 1.73 Å apart.", "point_group": "Cs", "atoms_Å": {"H#1": "0.000 0.000 0.000", "C#2": "-0.456 -0.267 0.949", "Mg#3": "-0.585 -0.337 -1.588", "C#4": "-0.513 -2.322 -1.833"}, "largest_force_left_eV/Å": 0.008}, "electrons_in_r²SCAN": {"net_spin_μB": 0, "least_gap_within_one_spin_at_the_k_point_eV": 2.74, "energies_of_other_net_spins_above_it_unrelaxed_eV": {"2 μB": 2.79}}, "top_of_the_host's_phonon_bands_in_r²SCAN": "956 cm⁻¹, from the force constants of a perfect cell of 160 sites. Those lack the long-range field of the longest longitudinal optical waves, which may lie higher, or in a gap. Without that field a gap among the optical bands can also close, and a mode in it then isn't listed.", "local_modes": [{"r²SCAN_wavenumber_cm⁻¹": 3131, "degeneracy": 1, "lies": "227% above the host's phonon bands", "motion": "It mainly stretches C#2–H#1.", "shares_of_its_kinetic_energy": {"H#1": 0.94, "C#2": 0.06}, "moves_for_a_longest_of_1": {"H#1": "0.28 0.17 -0.94", "C#2": "-0.03 -0.02 0.07"}, "changes_of_bonds_with_those_moves": {"H#1–C#2": 1.06, "H#1–Mg#3": -0.75}, "direction_of_H#1's_move": "19° from the c axis", "isotopes_in_r²SCAN": [{"change": "D in place of H at H#1", "wavenumber_cm⁻¹": 2288, "shift_cm⁻¹": -843.1, "ratio_of_H's_to_D's": 1.369}, {"change": "¹³C in place of ¹²C at C#2", "wavenumber_cm⁻¹": 3123, "shift_cm⁻¹": -7.7}], "anharmonic_in_r²SCAN": {"fundamental_cm⁻¹": "not given, as the stretch pulls on the neighbours too hard for one coordinate to describe it, which makes its harmonic value rough too", "change_in_C#2–H#1_in_Å_and_energy_in_eV": ["-0.270 2.171", "-0.135 0.407", "0.000 0.000", "0.135 0.247", "0.270 0.789", "0.405 1.443"]}, "by_method_cm⁻¹": {"r²SCAN": 3131, "HSE06": 3139, "PBEsol": 2829, "RPBE": 2957}, "methods'_range_as_%_of_their_mean": 10.3}, {"r²SCAN_wavenumber_cm⁻¹": 1259, "degeneracy": 1, "lies": "32% above the host's phonon bands", "motion": "H#1 moves across its bond to C#2: a bend, or wag.", "shares_of_its_kinetic_energy": {"H#1": 0.85, "C#2": 0.11, "Mg#3": 0.03}, "moves_for_a_longest_of_1": {"H#1": "0.79 0.46 0.40", "C#2": "-0.07 -0.04 0.06"}, "changes_of_bonds_with_those_moves": {"H#1–C#2": 0.19, "H#1–Mg#3": 0.76}, "direction_of_H#1's_move": "66° from the c axis", "isotopes_in_r²SCAN": [{"change": "D in place of H at H#1", "no_value": "It then mixes with other modes, or no longer counts as local."}, {"change": "¹³C in place of ¹²C at C#2", "wavenumber_cm⁻¹": 1254, "shift_cm⁻¹": -5.3}], "by_method_cm⁻¹": {"r²SCAN": 1259, "HSE06": 1269, "PBEsol": 1352, "RPBE": 1329}, "methods'_range_as_%_of_their_mean": 7.2}, {"r²SCAN_wavenumber_cm⁻¹": 704, "degeneracy": 1, "lies": "in the gap between the host's phonon bands, from 627 to 740 cm⁻¹", "motion": "H#1 moves across its bond to C#2: a bend, or wag.", "shares_of_its_kinetic_energy": {"H#1": 0.43, "C#4": 0.07}, "moves_for_a_longest_of_1": {"H#1": "0.50 -0.86 0.00", "C#4": "0.01 -0.09 -0.07"}, "direction_of_H#1's_move": "90° from the c axis", "isotopes_in_r²SCAN": [{"change": "D in place of H at H#1", "no_value": "It then mixes with other modes, or no longer counts as local."}], "by_method_cm⁻¹": {"r²SCAN": 704, "HSE06": 704, "PBEsol": 706, "RPBE": 702}, "methods'_range_as_%_of_their_mean": 0.6}], "light_atoms_in_r²SCAN": [{"atom": "H#1", "neighbours_Å": {"C#2": 1.086, "Mg#3": 1.726}, "angle_between_them_°": 128, "principal_axes": [{"axis": "-0.27 -0.16 0.95", "force_constant_eV/Å²": 34.1, "own_wavenumber_cm⁻¹": 3033, "quartiles_cm⁻¹": [3130, 3130, 3130]}, {"axis": "-0.82 -0.48 -0.32", "force_constant_eV/Å²": 5.15, "own_wavenumber_cm⁻¹": 1179, "quartiles_cm⁻¹": [1260, 1260, 1260]}, {"axis": "-0.50 0.86 0.00", "force_constant_eV/Å²": 1.73, "own_wavenumber_cm⁻¹": 682, "quartiles_cm⁻¹": [700, 700, 760]}], "harmonic_zero_point_energy_saved_by_D_meV": 86}], "bonds_by_method_Å": {"H#1–C#2": {"r²SCAN": 1.086, "HSE06": 1.087, "PBEsol": 1.113, "RPBE": 1.099}}, "host_crystal": {"primitive_cell_Å": ["3.0779 0.0000 0.0000", "-1.5390 2.6655 0.0000", "0.0000 0.0000 10.0772"], "supercell_matrices": {"96 sites": [[4, 2, 0], [-2, 2, 0], [1, 2, 1]]}}, "run_times": ["r²SCAN relaxation, force constants and local modes, in VASP, in the small cell (97 atoms): 3,330 s on 16 vCPUs (Intel Xeon).", "HSE06 relaxation and displacements, in VASP, in the small cell (97 atoms): 1,123 s on 32 vCPUs (AMD EPYC).", "PBEsol relaxation and displacements, in VASP, in the small cell (97 atoms): 312 s on 16 vCPUs (AMD EPYC).", "RPBE relaxation and displacements, in VASP, in the small cell (97 atoms): 312 s on 16 vCPUs (Intel Xeon).", "r²SCAN single point at another spin, in VASP, in the small cell (97 atoms): 146 s on 16 vCPUs (AMD EPYC)."]}